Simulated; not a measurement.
{"material": "Fm-3m La(111) on P6₃mc ZnO(0001)A", "family": "metals on semiconductors and insulators", "design": {"substrate": "ZnO", "film": "La Fm-3m", "fit": 1}, "method": "One abrupt interface between two stoichiometric slabs in vacuum, at 0 K, with the film strained to the substrate. Indices are on the axes of each space group's standard setting. Each crystal was relaxed beforehand in r²SCAN+rVV10 in VASP. The learned potential PET-MAD ranked its faces and endings, and with D3 chose the arrangement, and but for magnetic metals and some other magnets set the film's thinning and inner displacements and each slab's far face, which DFT holds as they are. r²SCAN+rVV10 in our DFT code (PAW, 480 eV, dipole correction) relaxed up to 6 Å on each side of the interface, and the same atoms of each slab alone, for up to three pairs of endings. The values are those of the pair with the highest work of separation less the cost of its two cuts, which is the potential's less what the bare slabs gain in DFT. Band edges are those of the unstrained bulk crystals in HSE06, plus any spin–orbit shift from r²SCAN in VASP, lined up by the atoms' potentials in each slab's middle, and followed to the interface along any field there.", "check_against_measurements": {"summary": "The barriers were compared with published measurements on 249 pairs, whatever face was measured and with a pair's two barriers related by its measured gap, and were 0.45 eV off for electrons and 0.53 for holes (root mean square), with the largest misses on wide gaps. Their differences between two substrates under one metal beat predicting none, though for electrons only narrowly without the gaps of over 5 eV, but those between two metals on one substrate didn't: they were 0.44 eV off against 0.38, though 70% of those measured at 0.2 eV or more had the right sign. The works were compared with those of 62 pairs, mostly from liquid drops on ceramics or glass and then raised by 28% (the median by which the solid metals' calculated surface energies exceed their liquids' measured surface tensions), and were 0.76 J/m² too high on average, most of all on nitrides, SiC and diamond, and their differences were worse than predicting none (1.04 against 0.54 J/m²). The dipole is unchecked. Where two metals' barriers were calculated to differ by 0.65 eV or more, the measured difference was typically a third of that, so a ranking of metals is the calculation's, and may not hold in real contacts. The 25 electron barriers that were calculated at 0.6 eV or less, with 1.5 eV or more for holes, were 0.5 eV too low on average. About a fifth of the library was added after this comparison: most of its magnets, ordered alloys and semimetals, every crystal of over 24 atoms, and those with Pr, Nd or a noble gas. Eleven electron barriers with those metals, seven of them Cr's, were then 0.77 eV off, or 0.43 without Cr on BN, which was 2.2 eV too low. Three more were stopped unfinished.", "properties": {"electron barrier": {"bar": "missed, with an error in a change of substrate of 0.63 eV, against a bar of 0.40 and 1.31 for predicting no change", "least_change_taken_as_resolved": "0.65 eV"}, "hole barrier": {"bar": "missed, with an error in a change of substrate of 0.80 eV, against a bar of 0.40 and 1.71 for predicting no change", "least_change_taken_as_resolved": "0.8 eV"}}, "failed": {"a barrier's change between two metals on one substrate": "an error of 0.44 eV, against a bar of 0.40 and 0.38 for predicting no change", "work of separation": "an error in a change of 1.04 J/m², against a bar of 0.45 and 0.54 for predicting no change"}}, "known_limit": "Against measurements of liquid metals on crystals with a gap, this method's works of separation did worse than predicting no change. They are those of ideal, clean faces, and can be many times the measured ones, above all on diamond, SiC and nitrides.", "warnings": ["Nothing tests how far the two crystals would react in time, or whether this interface could be grown. Other faces, endings or oxygen contents can give very different values."], "caution": "Some of these results are doubtful; see the notes after them.", "substrate": {"formula": "ZnO", "space_group": "P6_3mc", "lattice_lengths_A": [3.232, 3.232, 5.202], "face": "(0001)A", "cells_in_the_ending": 4, "outer_planes_before_relaxing": "Zn₃, O₄ at 0.6 Å, Zn₄ at 2.6 Å", "on_the_relaxed_bare_face": "each element's outermost atom lies at a depth of 0.0 Å for Zn and 0.2 Å for O", "hse06_gap_eV": 2.52, "r2scan_rvv10_gap_without_spin_orbit_coupling_eV": 1.19, "spin_orbit_coupling_included": true, "bare_ionisation_energy_eV": 6.13, "bare_electron_affinity_eV": 3.61}, "film": {"formula": "La", "space_group": "Fm-3m", "lattice_lengths_A": [5.255, 5.255, 5.255], "face": "(111)", "cells_in_the_ending": 1, "outer_planes_before_relaxing": "La, La at 3.0 Å", "note": "The lattice lengths are the unstrained crystal's, and the bare levels the strained film's.", "bare_work_function_eV": 3.39}, "fit": "3 cells of La(111) on 4 of ZnO(0001)A, with [11-2] along [11-20], in 36.2 Å² and 84 atoms; the film is strained by +0.4% and +0.4% in the plane and −0.2% along its normal", "values": {"electron_barrier_eV": 0.28, "hole_barrier_eV": 2.24, "work_of_separation_J_per_m2": 3.09, "shortest_distance_across_A": 2.29, "interface_dipole_eV": -0.5}, "standard_errors": {"electron_barrier_eV": 0.2, "hole_barrier_eV": 0.2, "interface_dipole_eV": 0.2}, "definitions": {"electron_barrier_eV": "The substrate's conduction edge less the Fermi level.", "hole_barrier_eV": "The Fermi level less the substrate's valence edge.", "work_of_separation_J_per_m2": "The energy to part the interface into two relaxed slabs, with the film still strained.", "shortest_distance_across_A": "The shortest distance between an atom of the substrate and one of the film.", "interface_dipole_eV": "How far joining raises the film's levels against the substrate's, from where a common vacuum level puts them.", "standard_errors": "Rough allowances for tied endings, a field in a slab, charge in r²SCAN's bands or a semimetal's gap on the k-mesh. They aren't statistical, and leave out the method's own error."}, "search": ["the learned potential PET-MAD, with D3's dispersion, relaxed 32 placings of 2 pairs of endings, and has a work of separation of 3.07 J/m² for this one", "ZnO(0001)A is made neutral by a partly filled outer plane, and ends, before relaxing and in 4 cells of its face, in Zn₃, O₄ at 0.6 Å, Zn₄ at 2.6 Å"], "other_endings": ["in the same DFT with ZnO ending in O, Zn₄ at 2.0 Å, O₄ at 2.6 Å, which ranks 0.19 J/m² behind: electron barrier −0.44 eV, hole barrier 2.96 eV, dipole −1.06 eV and work of separation 2.92 J/m², with a bare ionisation energy of 7.41 eV for ZnO and La–O nearest across (its joined cell's furthest atom, of La, moved 3.86 Å; less sure, for charge in r²SCAN's own bands, a negative barrier, states deep in a bare slab's gap, a rearranged joined cell, a rearranged bare slab and a slab that may have changed form)"], "bonding": "shortest distance across 2.29 Å (La–O, the film's atom first); contacts within 1.17 times their covalent radii and 0.7 Å of both atoms' shortest: La–O 8.3 per nm² at 2.29 Å, La–Zn 16.6 per nm² at 3.14–3.32 Å", "structure": {"cell_A": [[6.464, 0.0, 0.0], [-3.232, 5.598, 0.0], [0.0, 0.0, 48.0]], "symbols": "Zn O O O O Zn Zn Zn Zn O O O O Zn Zn Zn Zn O O O O Zn Zn Zn Zn O O O O Zn Zn Zn Zn O O O O Zn Zn Zn Zn O O O O Zn Zn Zn Zn O O O O Zn Zn Zn Zn O O O O Zn Zn Zn Zn O O O O Zn Zn Zn La La La La La La La La La La La La", "substrate_atoms": 72, "positions_from_the_learned_potential_A": [[-1.61, 2.81, 7.28], [4.85, 1.05, 8.12], [3.32, 3.68, 8.12], [1.62, 0.94, 8.2], [-0.09, 3.69, 8.12], [1.62, 4.67, 8.52], [3.12, 1.81, 8.89], [-1.62, 4.8, 8.89], [0.11, 1.8, 8.89], [1.62, 4.66, 10.59], [3.23, 1.87, 10.84], [-1.62, 4.66, 10.84], [-0.01, 1.87, 10.84], [4.85, 0.89, 11.38], [3.19, 3.75, 11.39], [1.61, 0.93, 11.43], [0.04, 3.75, 11.39], [4.85, 0.93, 13.37], [3.23, 3.73, 13.37], [1.62, 0.93, 13.37], [-0.0, 3.73, 13.37], [1.62, 4.66, 14.0], [3.23, 1.87, 14.0], [-1.62, 4.66, 14.0], [-0.0, 1.87, 14.0], [1.62, 4.66, 15.97], [3.23, 1.87, 15.97], [-1.62, 4.66, 15.97], [-0.0, 1.87, 15.97], [4.85, 0.93, 16.6], [3.23, 3.73, 16.6], [1.62, 0.93, 16.6], [-0.0, 3.73, 16.6], [4.85, 0.93, 18.57], [3.23, 3.73, 18.57], [1.62, 0.93, 18.57], [-0.0, 3.73, 18.57], [1.62, 4.66, 19.2], [3.23, 1.87, 19.2], [-1.62, 4.66, 19.2], [-0.0, 1.87, 19.2], [1.62, 4.66, 21.17], [3.23, 1.87, 21.17], [-1.62, 4.66, 21.17], [-0.0, 1.87, 21.17], [4.85, 0.93, 21.8], [3.23, 3.73, 21.8], [1.62, 0.93, 21.8], [-0.0, 3.73, 21.8], [4.85, 0.93, 23.77], [3.23, 3.73, 23.77], [1.62, 0.93, 23.77], [-0.0, 3.73, 23.77], [1.62, 4.66, 24.4], [3.23, 1.87, 24.4], [-1.62, 4.66, 24.4], [-0.0, 1.87, 24.4], [1.61, 4.67, 26.38], [3.23, 1.86, 26.39], [-1.62, 4.67, 26.39], [-0.0, 1.86, 26.39], [4.85, 0.93, 26.98], [3.23, 3.73, 26.97], [1.61, 0.93, 26.99], [-0.0, 3.73, 26.97], [4.85, 0.95, 28.95], [3.24, 3.72, 28.95], [1.62, 0.93, 28.98], [-0.02, 3.72, 28.95], [3.24, 1.87, 29.69], [-1.62, 4.65, 29.68], [-0.01, 1.87, 29.74], [3.2, 3.9, 40.72], [1.05, 3.91, 37.94], [0.0, 2.15, 35.47], [1.61, 4.67, 30.29], [3.2, 0.17, 40.72], [1.05, 0.18, 37.94], [3.1, 3.97, 34.64], [1.54, 0.94, 32.33], [-0.03, 2.04, 40.72], [4.28, 2.04, 37.94], [3.35, 0.17, 34.71], [-1.55, 2.77, 32.44]], "relaxed_positions_A": [[-1.61, 2.81, 7.28], [4.85, 1.05, 8.12], [3.32, 3.68, 8.12], [1.62, 0.94, 8.2], [-0.09, 3.69, 8.12], [1.62, 4.67, 8.52], [3.12, 1.81, 8.89], [-1.62, 4.8, 8.89], [0.11, 1.8, 8.89], [1.62, 4.66, 10.59], [3.23, 1.87, 10.84], [-1.62, 4.66, 10.84], [-0.01, 1.87, 10.84], [4.85, 0.89, 11.38], [3.19, 3.75, 11.39], [1.61, 0.93, 11.43], [0.04, 3.75, 11.39], [4.85, 0.93, 13.37], [3.23, 3.73, 13.37], [1.62, 0.93, 13.37], [0.0, 3.73, 13.37], [1.62, 4.66, 14.0], [3.23, 1.87, 14.0], [-1.62, 4.66, 14.0], [0.0, 1.87, 14.0], [1.62, 4.66, 15.97], [3.23, 1.87, 15.97], [-1.62, 4.66, 15.97], [0.0, 1.87, 15.97], [4.85, 0.93, 16.6], [3.23, 3.73, 16.6], [1.62, 0.93, 16.6], [0.0, 3.73, 16.6], [4.85, 0.93, 18.57], [3.23, 3.73, 18.57], [1.62, 0.93, 18.57], [0.0, 3.73, 18.57], [1.62, 4.66, 19.2], [3.23, 1.87, 19.2], [-1.62, 4.66, 19.2], [0.0, 1.87, 19.2], [1.62, 4.66, 21.17], [3.23, 1.87, 21.17], [-1.62, 4.66, 21.17], [0.0, 1.87, 21.17], [4.85, 0.93, 21.8], [3.23, 3.73, 21.8], [1.62, 0.93, 21.8], [0.0, 3.73, 21.8], [4.85, 0.93, 23.77], [3.23, 3.73, 23.77], [1.62, 0.93, 23.77], [0.0, 3.73, 23.77], [1.62, 4.66, 24.4], [3.23, 1.87, 24.4], [-1.62, 4.66, 24.4], [0.0, 1.87, 24.4], [1.62, 4.67, 26.37], [3.23, 1.87, 26.37], [-1.62, 4.68, 26.37], [0.01, 1.86, 26.37], [4.85, 0.94, 26.98], [3.24, 3.73, 26.98], [1.62, 0.94, 27.03], [-0.0, 3.73, 26.97], [4.85, 0.98, 28.95], [3.26, 3.72, 28.94], [1.62, 0.94, 29.01], [-0.03, 3.72, 28.94], [3.25, 1.89, 29.74], [-1.62, 4.65, 29.75], [-0.01, 1.89, 29.76], [3.2, 3.73, 40.94], [1.05, 3.74, 38.15], [0.03, 2.03, 35.23], [1.61, 4.67, 30.22], [3.2, -0.0, 40.94], [1.05, 0.0, 38.15], [3.1, 3.94, 34.7], [1.55, 0.99, 32.33], [-0.03, 1.86, 40.94], [4.28, 1.87, 38.15], [3.23, 0.08, 34.84], [-1.5, 2.76, 32.45]], "largest_force_eV_per_A": 0.06}, "notes_on_the_results": {"warnings": ["Alone, the slab of ZnO carries a field, by which its bare levels were moved 0.72 eV.", "Alone, the slab of ZnO has states deep in its gap, as a face that isn't fully reconstructed does. Its bare levels, the dipole and the work may therefore be far from a real surface's, and so may the line-up where the crystals hardly bond.", "The Fermi level has reached r²SCAN's own conduction band, whose carriers hold it back, so the barriers are less sure. The edges are read just behind the relaxed atoms.", "The joined cell has rearranged, moving an atom of La in La by 2.6 Å, and another search could end elsewhere.", "Alone, the slab of La has rearranged, moving an atom of La by 1.6 Å. Its bare levels are that slab's, and the work is measured against it.", "In the joined cell, through much of the slab of La, some distances between neighbours have changed by about 0.5 Å beyond any strain, so it may no longer have the structure that is named."]}, "run_times": ["structure search with the learned potential PET-MAD and D3 (84 atoms): 274 s on 16 vCPUs (AMD EPYC).", "r²SCAN+rVV10 potentials and edges of a bulk crystal in our DFT code (4 atoms): 4 s on 16 vCPUs (AMD EPYC).", "HSE06 band edges of a bulk crystal in our DFT code (4 atoms): 13 s on 16 vCPUs (Intel Xeon).", "r²SCAN+rVV10 relaxation of a slab in our DFT code, 3 runs (72 to 84 atoms): 75 to 369 s each on 16 vCPUs (AMD EPYC, Intel Xeon).", "r²SCAN+rVV10 single point of a slab in our DFT code, 3 runs (72 to 84 atoms): 62 to 167 s each on 16 vCPUs (AMD EPYC, Intel Xeon).", "r²SCAN+rVV10 relaxation of a slab in our DFT code, 3 runs (12 to 84 atoms): 103 to 1,777 s each on 16 vCPUs (AMD EPYC).", "r²SCAN+rVV10 single point of a slab in our DFT code, 2 runs (12 to 84 atoms): 49 to 533 s each on 16 vCPUs (AMD EPYC, Intel Xeon).", "r²SCAN+rVV10 relaxation of a slab in our DFT code (84 atoms): 3,342 s on 16 vCPUs (Intel Xeon)."]}